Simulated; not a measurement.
{"series": "Core-level shifts of the host's atoms around a guest on a site of O next to a vacancy of O in bixbyite In₂O₃", "what_changes": "the guest and the charge, and with them at times the shape or the kind of site", "about": "These values are gathered from the members' own records, and the series may have further members that aren't given here. A pair of members is compared in the methods that have both. The methods disagree on it if two put it in opposite orders, each by more than any stated margin, and it's otherwise too close to tell if one is within that margin. Signs are counted likewise. A percentage is null where the mean size is within the margin. Agreement between methods doesn't show that they're right.", "quantities": [{"quantity": "the In 3d shift of the defect's own In, or else of the one whose bonds it changes most, or if our count of bonds finds none, of the one within 5.5 Å that has the largest initial-state shift, against its own site in the perfect crystal (or, if it's on none, the mean of the sites), in eV", "methods_and_checks": ["Each is a ΔSCF shift in VASP, with a whole core hole, on r²SCAN's structure in a cell of 160 sites, and is positive for a higher binding energy. A small v is a vacancy. This method missed its lab check: r²SCAN's shifts of hosts' atoms were a mean 56% off those measured for the same bonds at surfaces, at interfaces and in films, mostly too large at charged defects and too small at neutral ones, and its shifts of guests were 89% off. That of Si–H in silicon had the wrong sign, and no metal's line was checked."], "members": [{"member": "C_O–v_O(0)", "note": "The In is on or near a site of its own, 2.1 Å from the nearest part of the defect, and has 4 O at 2.09 to 2.31 Å and 1 C at 2.12 Å.", "r²SCAN": -0.38, "HSE06": -0.41, "PBEsol": -0.29}, {"member": "F_O–v_O(+1)", "note": "The In is on or near a site of its own, 1.9 Å from the nearest part of the defect, and has 4 O at 2.12 to 2.28 Å and 1 F at 2.52 Å. With the hole the far atoms feel only part of the charge that they do of a hole in the perfect crystal (63% in r²SCAN and 55% in PBEsol). So some charge may have fallen towards that hole, or another final state may lie close by, and this shift is less sure.", "r²SCAN": 0.13, "HSE06": 0.05, "PBEsol": 0.29}, {"member": "N_O–v_O(+1)", "note": "The In is on or near a site of its own, 2.1 Å from the nearest part of the defect, and has 4 O at 2.08 to 2.24 Å and 1 N at 2.10 Å.", "r²SCAN": 0.33, "HSE06": 0.34, "PBEsol": 0.35}], "agreement": {"margin": 0.1, "all methods": {"on_each_member's_sign": {"agree": 2, "disagree": 0, "too_close_to_tell": 1}, "on_each_pair's_order": {"agree": 2, "disagree": 0, "too_close_to_tell": 1}}, "HSE06 against r²SCAN": {"on_each_member's_sign": {"agree": 2, "disagree": 0, "too_close_to_tell": 1}, "on_each_pair's_order": {"agree": 3, "disagree": 0}, "mean_difference": -0.0333, "mean_absolute_difference_as_percent_of_the_mean_size": 14.3, "mean_absolute_difference_in_changes_between_members_as_percent_of_their_mean_size": 12.7}, "PBEsol against r²SCAN": {"on_each_member's_sign": {"agree": 3, "disagree": 0}, "on_each_pair's_order": {"agree": 2, "disagree": 0, "too_close_to_tell": 1}, "mean_difference": 0.09, "mean_absolute_difference_as_percent_of_the_mean_size": 32.1, "mean_absolute_difference_in_changes_between_members_as_percent_of_their_mean_size": 19.7}}}, {"quantity": "the O 1s shift of any O that is bonded to H, or else of the defect's own O, or else of the one whose bonds it changes most, or if our count of bonds finds none, of the one within 5.5 Å that has the largest initial-state shift, against its own site in the perfect crystal (or, if it's on none, the mean of the sites), in eV", "methods_and_checks": ["Each is a ΔSCF shift in VASP, with a whole core hole, on r²SCAN's structure in a cell of 160 sites, and is positive for a higher binding energy. A small v is a vacancy. This method missed its lab check: r²SCAN's shifts of hosts' atoms were a mean 56% off those measured for the same bonds at surfaces, at interfaces and in films, mostly too large at charged defects and too small at neutral ones, and its shifts of guests were 89% off. That of Si–H in silicon had the wrong sign, and no metal's line was checked."], "members": [{"member": "C_O–v_O(0)", "note": "The O is on or near a site of its own, 2.6 Å from the nearest part of the defect, and has 4 In at 2.14 to 2.28 Å. It was chosen for its initial-state shift. Another O's initial-state shift in r²SCAN is the other way, -0.58 eV against this one's +0.66.", "r²SCAN": 0.52, "HSE06": 0.55, "PBEsol": 0.48}, {"member": "F_O–v_O(+1)", "note": "The O is on or near a site of its own, 2.7 Å from the nearest part of the defect, and has 4 In at 2.13 to 2.27 Å. It was chosen for its initial-state shift. With the hole the far atoms feel only part of the charge that they do of a hole in the perfect crystal (74% in PBEsol). So some charge may have fallen towards that hole, or another final state may lie close by, and this shift is less sure.", "r²SCAN": 0.44, "HSE06": 0.39, "PBEsol": 0.54}, {"member": "N_O–v_O(+1)", "note": "The O is on or near a site of its own, 2.7 Å from the nearest part of the defect, and has 4 In at 2.14 to 2.28 Å. It was chosen for its initial-state shift.", "r²SCAN": 0.78, "HSE06": 0.82, "PBEsol": 0.73}], "agreement": {"margin": 0.1, "all methods": {"on_each_member's_sign": {"agree": 3, "disagree": 0}, "on_each_pair's_order": {"agree": 2, "disagree": 0, "too_close_to_tell": 1}}, "HSE06 against r²SCAN": {"on_each_member's_sign": {"agree": 3, "disagree": 0}, "on_each_pair's_order": {"agree": 2, "disagree": 0, "too_close_to_tell": 1}, "mean_difference": 0.00667, "mean_absolute_difference_as_percent_of_the_mean_size": 6.9, "mean_absolute_difference_in_changes_between_members_as_percent_of_their_mean_size": 26.5}, "PBEsol against r²SCAN": {"on_each_member's_sign": {"agree": 3, "disagree": 0}, "on_each_pair's_order": {"agree": 2, "disagree": 0, "too_close_to_tell": 1}, "mean_difference": 0.00333, "mean_absolute_difference_as_percent_of_the_mean_size": 10.9, "mean_absolute_difference_in_changes_between_members_as_percent_of_their_mean_size": 44.1}}}]}